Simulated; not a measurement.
{"material": "R-3c Zr₃O(0001) on R-3m Ba₃V₂O₈(0001)", "family": "metals on semiconductors and insulators", "design": {"substrate": "Ba3V2O8", "film": "Zr3O", "fit": 1}, "method": "One abrupt interface between two stoichiometric slabs in vacuum, at 0 K, with the film strained to the substrate. Indices are on the axes of each space group's standard setting. Each crystal was relaxed beforehand in r²SCAN+rVV10 in VASP. The learned potential PET-MAD ranked its faces and endings, and with D3 chose the arrangement, and but for magnetic metals and some other magnets set the film's thinning and inner displacements and each slab's far face, which DFT holds as they are. r²SCAN+rVV10 in our DFT code (PAW, 480 eV, dipole correction) relaxed up to 6 Å on each side of the interface, and the same atoms of each slab alone, for up to three pairs of endings. The values are those of the pair with the highest work of separation less the cost of its two cuts, which is the potential's less what the bare slabs gain in DFT. Band edges are those of the unstrained bulk crystals in HSE06, plus any spin–orbit shift from r²SCAN in VASP, lined up by the atoms' potentials in each slab's middle, and followed to the interface along any field there.", "check_against_measurements": {"summary": "The barriers were compared with published measurements on 249 pairs, whatever face was measured and with a pair's two barriers related by its measured gap, and were 0.45 eV off for electrons and 0.53 for holes (root mean square), with the largest misses on wide gaps. Their differences between two substrates under one metal beat predicting none, though for electrons only narrowly without the gaps of over 5 eV, but those between two metals on one substrate didn't: they were 0.44 eV off against 0.38, though 70% of those measured at 0.2 eV or more had the right sign. The works were compared with those of 62 pairs, mostly from liquid drops on ceramics or glass and then raised by 28% (the median by which the solid metals' calculated surface energies exceed their liquids' measured surface tensions), and were 0.76 J/m² too high on average, most of all on nitrides, SiC and diamond, and their differences were worse than predicting none (1.04 against 0.54 J/m²). The dipole is unchecked. Where two metals' barriers were calculated to differ by 0.65 eV or more, the measured difference was typically a third of that, so a ranking of metals is the calculation's, and may not hold in real contacts. The 25 electron barriers that were calculated at 0.6 eV or less, with 1.5 eV or more for holes, were 0.5 eV too low on average. About a fifth of the library was added after this comparison: most of its magnets, ordered alloys and semimetals, every crystal of over 24 atoms, and those with Pr, Nd or a noble gas. Eleven electron barriers with those metals, seven of them Cr's, were then 0.77 eV off, or 0.43 without Cr on BN, which was 2.2 eV too low. Three more were stopped unfinished.", "properties": {"electron barrier": {"bar": "missed, with an error in a change of substrate of 0.63 eV, against a bar of 0.40 and 1.31 for predicting no change", "least_change_taken_as_resolved": "0.65 eV"}, "hole barrier": {"bar": "missed, with an error in a change of substrate of 0.80 eV, against a bar of 0.40 and 1.71 for predicting no change", "least_change_taken_as_resolved": "0.8 eV"}}, "failed": {"a barrier's change between two metals on one substrate": "an error of 0.44 eV, against a bar of 0.40 and 0.38 for predicting no change", "work of separation": "an error in a change of 1.04 J/m², against a bar of 0.45 and 0.54 for predicting no change"}}, "known_limit": "Against measurements of liquid metals on crystals with a gap, this method's works of separation did worse than predicting no change. They are those of ideal, clean faces, and can be many times the measured ones, above all on diamond, SiC and nitrides. Our DFT code often warns that a k-mesh, which is shifted off Γ, lacks the crystal's symmetry. For 107 bulk crystals with that warning, the HSE06 gaps were within 0.1 eV of VASP's. Its effect on the slabs is untested.", "warnings": ["Nothing tests how far the two crystals would react in time, or whether this interface could be grown. Other faces, endings or oxygen contents can give very different values."], "caution": "Some of these results are doubtful; see the notes after them.", "substrate": {"formula": "Ba3V2O8", "space_group": "R-3m", "lattice_lengths_A": [5.751, 5.751, 21.286], "face": "(0001)", "cells_in_the_ending": 1, "outer_planes_before_relaxing": "Ba, O₃ at 0.6 Å, V at 1.2 Å, BaO₂ at 2.7 Å", "on_the_relaxed_bare_face": "each element's outermost atom lies at a depth of 0.0 Å for Ba, 0.4 Å for O and 1.0 Å for V", "hse06_gap_eV": 5.34, "r2scan_rvv10_gap_without_spin_orbit_coupling_eV": 4.16, "spin_orbit_coupling_included": true, "bare_ionisation_energy_eV": 5.45, "bare_electron_affinity_eV": 0.11}, "film": {"formula": "Zr3O", "space_group": "R-3c", "lattice_lengths_A": [5.644, 5.644, 15.541], "face": "(0001)", "cells_in_the_ending": 1, "outer_planes_before_relaxing": "Zr₃, O at 1.3 Å, Zr₃ at 2.6 Å", "on_the_relaxed_bare_face": "each element's outermost atom lies at a depth of 0.0 Å for Zr and 1.2 Å for O", "note": "The lattice lengths are the unstrained crystal's, and the bare levels the strained film's.", "bare_work_function_eV": 4.36}, "fit": "1 cell of Zr₃O(0001) on 1 of Ba₃V₂O₈(0001), with [11-20] along [1-210], in 28.6 Å² and 59 atoms; the film is strained by +1.9% and +1.9% in the plane and −1.2% along its normal", "values": {"electron_barrier_eV": 0.44, "hole_barrier_eV": 4.91, "work_of_separation_J_per_m2": 0.89, "shortest_distance_across_A": 2.28, "interface_dipole_eV": 3.82}, "standard_errors": {"electron_barrier_eV": 0.2, "hole_barrier_eV": 0.2, "interface_dipole_eV": 0.2}, "definitions": {"electron_barrier_eV": "The substrate's conduction edge less the Fermi level.", "hole_barrier_eV": "The Fermi level less the substrate's valence edge.", "work_of_separation_J_per_m2": "The energy to part the interface into two relaxed slabs, with the film still strained.", "shortest_distance_across_A": "The shortest distance between an atom of the substrate and one of the film.", "interface_dipole_eV": "How far joining raises the film's levels against the substrate's, from where a common vacuum level puts them.", "standard_errors": "Rough allowances for tied endings, a field in a slab, charge in r²SCAN's bands or a semimetal's gap on the k-mesh. They aren't statistical, and leave out the method's own error."}, "search": ["the learned potential PET-MAD, with D3's dispersion, relaxed 32 placings of 2 pairs of endings, and has a work of separation of 1.13 J/m² for this one", "Ba₃V₂O₈ ends, before relaxing and in one cell of its face, in Ba, O₃ at 0.6 Å, V at 1.2 Å, BaO₂ at 2.7 Å", "Zr₃O ends, before relaxing and in one cell of its face, in Zr₃, O at 1.3 Å, Zr₃ at 2.6 Å"], "other_endings": ["in the same DFT with Zr₃O ending in O, Zr₃ at 1.3 Å, O at 2.6 Å, which ranks 0.29 J/m² behind: electron barrier 0.51 eV, hole barrier 4.83 eV, dipole +3.38 eV and work of separation 0.61 J/m², with a bare work function of 4.00 eV for Zr₃O and Zr–O nearest across (its joined cell's furthest atom, of O, moved 1.19 Å; less sure, for charge in r²SCAN's own bands)"], "bonding": "shortest distance across 2.28 Å (Zr–O, the film's atom first); contacts within 1.17 times their covalent radii and 0.7 Å of both atoms' shortest: Zr–O 20.9 per nm² at 2.28–2.53 Å, Zr–Ba 3.5 per nm² at 2.77 Å, Zr–V 3.5 per nm² at 2.81 Å", "structure": {"cell_A": [[5.751, 0.0, 0.0], [-2.875, 4.98, 0.0], [0.0, 0.0, 46.08]], "symbols": "Ba O O O V O Ba O V O O O Ba Ba O O O V O Ba O V O O O Ba Ba O O O V O Ba O V O O O Ba O Zr Zr Zr O Zr Zr Zr O Zr Zr Zr O Zr Zr Zr O Zr Zr Zr", "substrate_atoms": 39, "positions_from_the_learned_potential_A": [[-2.87, 4.98, 6.71], [4.27, 2.44, 7.17], [1.5, 2.48, 7.17], [2.85, 0.06, 7.16], [2.88, 1.66, 7.76], [2.87, 4.97, 9.17], [0.0, 3.33, 9.25], [2.88, 1.64, 9.47], [5.75, 0.0, 10.88], [1.48, 4.17, 11.45], [-1.48, 4.17, 11.45], [-0.0, 1.62, 11.45], [2.88, 1.66, 12.02], [-0.0, 3.32, 13.66], [1.4, 0.81, 14.23], [4.35, 0.81, 14.23], [2.88, 3.36, 14.23], [5.75, 0.0, 14.81], [0.0, 3.32, 16.26], [2.88, 1.66, 16.39], [2.88, 4.98, 16.52], [-0.0, 3.32, 17.96], [-1.4, 2.51, 18.55], [1.4, 2.51, 18.55], [0.0, 4.94, 18.55], [0.0, 0.0, 19.12], [2.88, 1.66, 20.75], [1.4, 4.13, 21.33], [-1.4, 4.13, 21.33], [-0.0, 1.7, 21.33], [0.0, 3.32, 21.86], [3.09, 1.58, 23.55], [5.58, 0.09, 23.44], [0.14, 3.25, 23.56], [2.8, 1.71, 25.25], [1.39, 0.91, 26.19], [4.14, 0.95, 26.24], [2.72, 3.31, 26.16], [-0.13, 3.39, 25.98], [1.52, 3.6, 39.37], [5.34, 0.18, 38.38], [-0.31, 3.62, 38.38], [2.4, 1.99, 38.39], [1.52, 0.27, 37.13], [3.4, 0.33, 35.9], [0.53, 1.87, 35.9], [3.5, 3.59, 35.91], [4.4, 1.94, 34.63], [-0.37, 3.55, 33.35], [2.51, 1.98, 33.35], [5.3, 0.28, 33.36], [1.49, 3.58, 32.11], [3.27, 3.69, 30.73], [3.47, 0.35, 30.85], [0.67, 1.83, 30.8], [1.54, 0.29, 29.49], [2.66, 1.77, 28.01], [5.64, 0.13, 27.68], [-0.23, 3.53, 28.78]], "relaxed_positions_A": [[-2.87, 4.98, 6.71], [4.27, 2.44, 7.17], [1.5, 2.48, 7.17], [2.85, 0.06, 7.16], [2.88, 1.66, 7.76], [2.87, 4.97, 9.17], [0.0, 3.33, 9.25], [2.88, 1.64, 9.47], [5.75, 0.0, 10.88], [1.48, 4.17, 11.45], [-1.48, 4.17, 11.45], [0.0, 1.62, 11.45], [2.88, 1.66, 12.02], [0.0, 3.32, 13.66], [1.4, 0.81, 14.23], [4.35, 0.81, 14.23], [2.88, 3.36, 14.23], [5.75, 0.0, 14.81], [0.0, 3.32, 16.26], [2.88, 1.66, 16.39], [2.88, 4.98, 16.52], [0.0, 3.32, 17.96], [-1.4, 2.51, 18.55], [1.4, 2.51, 18.55], [0.0, 4.94, 18.55], [0.0, 0.0, 19.12], [2.88, 1.66, 20.75], [1.4, 4.13, 21.33], [-1.4, 4.13, 21.33], [0.0, 1.7, 21.33], [0.01, 3.32, 21.88], [3.03, 1.48, 23.51], [5.56, 0.14, 23.53], [0.15, 3.18, 23.56], [2.76, 1.75, 25.21], [1.38, 0.97, 26.18], [4.08, 0.99, 26.24], [2.72, 3.36, 26.04], [-0.15, 3.42, 25.95], [1.52, 3.65, 39.33], [5.33, 0.23, 38.33], [-0.31, 3.67, 38.34], [2.4, 2.04, 38.34], [1.52, 0.32, 37.09], [3.39, 0.38, 35.86], [0.53, 1.92, 35.86], [3.5, 3.64, 35.86], [4.39, 1.99, 34.59], [-0.37, 3.6, 33.31], [2.5, 2.03, 33.31], [5.3, 0.33, 33.32], [1.48, 3.64, 32.05], [3.3, 3.75, 30.72], [3.46, 0.39, 30.79], [0.67, 1.92, 30.75], [1.51, 0.33, 29.45], [2.67, 1.79, 28.02], [5.61, 0.16, 27.72], [-0.29, 3.55, 28.71]], "largest_force_eV_per_A": 0.065}, "notes_on_the_results": {"warnings": ["The Fermi level has reached r²SCAN's own conduction band, whose carriers hold it back, so the barriers are less sure. The edges are read just behind the relaxed atoms."]}, "run_times": ["structure search with the learned potential PET-MAD and D3 (59 atoms): 149 s on 16 vCPUs (AMD EPYC).", "r²SCAN+rVV10 potentials and edges of a bulk crystal in our DFT code (13 atoms): 6 s on 16 vCPUs (AMD EPYC).", "HSE06 band edges of a bulk crystal in our DFT code (13 atoms): 21 s on 16 vCPUs (AMD EPYC).", "r²SCAN+rVV10 relaxation of a slab in our DFT code, 5 runs (20 to 59 atoms): 50 to 239 s each on 16 vCPUs (Intel Xeon).", "r²SCAN+rVV10 single point of a slab in our DFT code, 5 runs (20 to 59 atoms): 46 to 177 s each on 16 vCPUs (Intel Xeon)."]}